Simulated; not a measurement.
{"property": "how strain changes a point defect's energies", "host": "rhombohedral LaAlO3", "formula": "LaAlO3", "defect": "Ni on a site of Al", "symbol": "Ni_Al", "method": "Plane-wave PAW DFT, in a supercell of 160 sites with one k-point away from Γ, Gaussian smearing of 0.01 eV and no symmetry, at 0 K and without vibrations, dispersion or spin–orbit coupling. Each charge starts from its own lowest site, structure and spin, which a search of many sites, rebonded shapes and random moves had found in r²SCAN and HSE06, without strain. HSE06 relaxed the atoms to 0.005 eV/Å without strain, and to 0.01 at each strain of the series. DD-r²SCAN and r²SCAN each moved the atoms again, without strain. Each method has its own lattice and elastic constants, and its cutoff's middle is 510 eV in HSE06, 570 eV in DD-r²SCAN and 570 eV in r²SCAN. DD-r²SCAN is a dielectric-dependent global hybrid on r²SCAN, whose 22.6% of exact exchange is the inverse of r²SCAN's optical permittivity. Each relaxed cell was searched for lower electronic states, with an open shell's net spin held. A strained one starts from the unstrained structure and magnetic order, so another form may come lower under strain. Dipoles come from the stress less the perfect supercell's, averaged over the defect's own symmetry. Charged formation energies have Kumagai and Oba's correction, with r²SCAN's static permittivity and its slope in the strain. Their dipoles take the band edge's own slope, in place of the program's estimated offset.", "known_error": "Against measurements, and as a share of their mean size, HSE06 missed the volumes of 12 dopants in Si, Ge, GaAs and diamond by 20% on average, the pressure shifts of 16 levels in Si, Ge, GaAs and InP by 19%, and the traceless dipoles of 6 defects in Si and diamond by 26%, with every clear sign right. Most of those levels' shifts are largely the band's own. No other host was checked, and so no oxide or nitride.", "definitions": "Strain and stress are positive in tension. The conventional cell's a lies along x and its b in the plane of x and y, and tensors are listed as xx, yy, zz, yz, xz and xy. The elastic dipole is minus the formation energy's slope in the strain, with the atoms' chemical potentials fixed. The relaxation volume is that energy's slope in the pressure, where 1 Å³ is 6.24 meV/GPa. It's the crystal's change of volume at a fixed number of sites. An atom's listed neighbours are only its nearest, and may leave out bonds that are over about a tenth longer. A charged defect's values depend on where its electrons go, and have the Fermi level tied to the valence band's top unless they name the conduction band. Where a strain splits either edge, dipoles and slopes take its mean, while the series takes the highest valence state and the lowest conduction one. Under biaxial strain the crystal is a film on the named plane with a free face, and under uniaxial stress a bar along the named direction with free sides, both by linear elasticity. Slopes are for the printed orientation under each equivalent plane or direction. The series takes at each sign the one that lowers the energy most, as if the defect could turn. Each charge is oriented and turned by itself, so the difference of two charges' printed slopes needn't be a level's. The values hold only for the printed form and its copies under the host's symmetry. Any form on an unlike site or along an unlike bond wasn't strained, though it can lie close in energy and have slopes of the other sign.", "notes": ["This host's stress is far from linear in a strain of 1%, so its elastic constants, and the volumes and slopes that rest on them, are rough.", "All the methods share a supercell and k-point that needn't have the host's symmetry. Where an unpaired electron has nearly equal orbitals to choose from, that can pick one or turn the dipole.", "The series has no value for the charge 0 at a biaxial strain of -2% and a biaxial strain of -1%, since the whole supercell distorted, so the strained host may not be stable around it.", "At a biaxial strain of -2% in HSE06, the charge -1 may have changed its form, as its energy is 45 meV lower than the stresses account for."], "host_crystal": {"space_group": "R-3c", "a_b_c_Å": {"HSE06": [5.359, 5.359, 13.07], "DD-r²SCAN": [5.341, 5.341, 13.046], "r²SCAN": [5.369, 5.369, 13.111]}, "volume_per_atom_Å3": {"HSE06": 10.83, "DD-r²SCAN": 10.74, "r²SCAN": 10.91}, "bulk_modulus_GPa": {"HSE06": 200, "DD-r²SCAN": 211, "r²SCAN": 200}, "elastic_constants_in_HSE06_GPa": {"C11": 333, "C12": 166, "C13": 95, "C14": 47, "C24": -47, "C33": 425, "C44": 115, "C56": 47, "C66": 83}, "band_gap_eV": {"HSE06": 5.46, "DD-r²SCAN": 6.22, "r²SCAN": 4.39}, "gap_under_pressure_meV_per_GPa": {"HSE06": -9.1, "DD-r²SCAN": -8.3, "r²SCAN": -5.9}, "dipole_to_add_per_unit_charge_for_the_conduction_band_in_HSE06_eV": [-3.9, -3.9, 2.6, 0.0, 0.0, 0.0]}, "states": [{"charge": 1, "net_spin_μB": 0, "structure_in_HSE06": {"point_group_within_0.1_Å": "-3", "in_words": "One Ni has 6 O at 1.86 Å, and lies on a site of Al, which in the perfect crystal has 6 neighbours at a mean 1.90 Å.", "nearest_atoms_Å": ["Ni 0.00 0.00 0.00", "O -0.22 -1.51 -1.06", "O 1.20 -0.94 1.07", "O 0.22 1.51 1.06", "O -1.20 0.94 -1.07", "O -1.42 -0.56 1.07", "O 1.41 0.56 -1.07"]}, "Bader_charges_and_volumes_in_HSE06": "Ni +1.61 e and 6.3 Å³; the perfect host's Al +2.59 e and 3.1 Å³; the perfect host's La +2.19 e and 16.3 Å³; the perfect host's O -1.59 e and 11.6 Å³", "elastic_dipole_eV": {"HSE06": [-0.7, -0.7, -1.7, 0.0, 0.0, 0.0], "DD-r²SCAN": [-1.3, -1.3, -1.8, 0.0, 0.0, 0.0], "r²SCAN": [-0.2, -0.2, -1.2, 0.0, 0.0, 0.0]}, "relaxation_volume_Å3": {"HSE06": -0.8, "DD-r²SCAN": -1.1, "r²SCAN": -0.4}, "relaxation_volume_with_the_Fermi_level_at_the_conduction_band_Å3": {"HSE06": -2.3, "DD-r²SCAN": -2.4, "r²SCAN": -1.4}, "slopes_of_the_formation_energy": {"meV_per_%_of_biaxial_strain": {"(0 0 1)": {"HSE06": 7, "DD-r²SCAN": 17, "r²SCAN": 0}}, "meV_per_%_of_strain_under_uniaxial_stress": {"[1 0 0], [1 1 0], [0 1 0]": {"HSE06": 1, "DD-r²SCAN": 4, "r²SCAN": 0}}}}, {"charge": 0, "net_spin_μB": 1, "structure_in_HSE06": {"point_group_within_0.04_Å": "-1", "in_words": "One Ni has 6 O at 1.89 to 2.01 Å, and lies on a site of Al, which in the perfect crystal has 6 neighbours at a mean 1.90 Å. The largest moments, in μB, are 0.87 on Ni.", "nearest_atoms_Å": ["Ni 0.00 0.00 0.00", "O -0.20 1.55 1.06", "O 0.20 -1.55 -1.06", "O -1.21 -0.93 1.11", "O 1.21 0.93 -1.11", "O 1.54 -0.61 1.14", "O -1.54 0.61 -1.14"]}, "Bader_charges_and_volumes_in_HSE06": "Ni +1.52 e and 6.8 Å³", "elastic_dipole_eV": {"HSE06": [3.8, 2.1, 2.3, -0.2, 2.3, 0.3], "DD-r²SCAN": [3.7, 2.1, 2.6, -0.5, 2.3, 0.3], "r²SCAN": [3.9, 2.4, 2.6, -0.2, 2.1, 0.3]}, "relaxation_volume_Å3": {"HSE06": 2.2, "DD-r²SCAN": 2.1, "r²SCAN": 2.4}, "slopes_of_the_formation_energy": {"meV_per_%_of_biaxial_strain": {"(0 0 1)": {"HSE06": -48, "DD-r²SCAN": -47, "r²SCAN": -52}}, "meV_per_%_of_strain_under_uniaxial_stress": {"[1 0 0]": {"HSE06": -25, "DD-r²SCAN": -26, "r²SCAN": -25}, "[1 1 0]": {"HSE06": 6, "DD-r²SCAN": 5, "r²SCAN": 2}, "[0 1 0]": {"HSE06": -12, "DD-r²SCAN": -12, "r²SCAN": -13}}}}, {"charge": -1, "net_spin_μB": 2, "structure_in_HSE06": {"point_group_within_0.04_Å": "-3", "in_words": "One Ni has 6 O at 2.00 Å, and lies on a site of Al, which in the perfect crystal has 6 neighbours at a mean 1.90 Å. The largest moments, in μB, are 1.69 on Ni.", "nearest_atoms_Å": ["Ni 0.00 0.00 0.00", "O -0.23 1.63 1.15", "O 0.23 -1.63 -1.15", "O -1.29 -1.02 1.14", "O 1.30 1.02 -1.14", "O 1.53 -0.62 1.14", "O -1.53 0.62 -1.14"]}, "Bader_charges_and_volumes_in_HSE06": "Ni +1.31 e and 7.6 Å³", "elastic_dipole_eV": {"HSE06": [9.9, 9.9, 8.3, 0.0, 0.0, 0.0], "DD-r²SCAN": [10.2, 10.2, 8.8, 0.0, 0.0, 0.0], "r²SCAN": [9.3, 9.3, 7.9, 0.0, 0.0, 0.0]}, "relaxation_volume_Å3": {"HSE06": 7.5, "DD-r²SCAN": 7.4, "r²SCAN": 7.0}, "relaxation_volume_with_the_Fermi_level_at_the_conduction_band_Å3": {"HSE06": 9.0, "DD-r²SCAN": 8.7, "r²SCAN": 8.0}, "slopes_of_the_formation_energy": {"meV_per_%_of_biaxial_strain": {"(0 0 1)": {"HSE06": -161, "DD-r²SCAN": -166, "r²SCAN": -150}}, "meV_per_%_of_strain_under_uniaxial_stress": {"[1 0 0], [1 1 0], [0 1 0]": {"HSE06": -35, "DD-r²SCAN": -39, "r²SCAN": -34}}}}], "levels": [{"transition": "(+1/0)", "above_the_valence_band_eV": {"HSE06": 1.27, "DD-r²SCAN": 1.55, "r²SCAN": 1.08}, "growth_of_its_distance_from_the_valence_band_meV_per_GPa": {"HSE06": 19, "DD-r²SCAN": 20, "r²SCAN": 18}, "growth_of_its_distance_from_the_conduction_band_meV_per_GPa": {"HSE06": -28, "DD-r²SCAN": -28, "r²SCAN": -24}}, {"transition": "(0/-1)", "above_the_valence_band_eV": {"HSE06": 1.57, "DD-r²SCAN": 1.82, "r²SCAN": 1.26}, "growth_of_its_distance_from_the_valence_band_meV_per_GPa": {"HSE06": 33, "DD-r²SCAN": 33, "r²SCAN": 29}, "growth_of_its_distance_from_the_conduction_band_meV_per_GPa": {"HSE06": -42, "DD-r²SCAN": -41, "r²SCAN": -35}}], "agreement_of_the_methods": "Each of the defect's volumes and slopes has 3 methods. Of the 15 that aren't close to zero, they differ on the sign of 1 (the biaxial slope for the charge +1 on (0 0 1)), and their range is a median 12% of the largest size. They agree on the order of the charges' volumes.", "series_in_HSE06": {"hydrostatic_pressure": {"volume_change_%": [-1.5, 0.0, 1.5], "pressure_GPa": [3.1, 0.0, -2.89], "band_gap_eV": [5.426, 5.456, 5.486], "charge_+1": {"change_in_formation_energy_meV": [-16, 0, 14], "the_same_at_the_conduction_band_meV": [-46, 0, 43], "mean_distance_from_Ni_to_its_6_nearest_O_Å": [1.85, 1.859, 1.868]}, "charge_0": {"change_in_formation_energy_meV": [41, 0, -41], "mean_distance_from_Ni_to_its_6_nearest_O_Å": [1.916, 1.927, 1.939]}, "charge_-1": {"change_in_formation_energy_meV": [141, 0, -138], "mean_distance_from_Ni_to_its_6_nearest_O_Å": [1.991, 2.004, 2.019]}, "(+1/0)_above_the_valence_band_eV": [1.324, 1.268, 1.213], "(0/-1)_above_the_valence_band_eV": [1.666, 1.566, 1.469]}, "biaxial_strain_on_(0 0 1)": {"strain_%": [-2.0, -1.0, 0.0, 1.0, 2.0], "stress_GPa": [-9.81, -4.72, 0.0, 4.4, 8.5], "volume_change_per_unit_strain": 1.55, "band_gap_eV": [5.244, 5.36, 5.456, 5.516, 5.526], "rise_of_the_valence_top_beyond_its_mean_slope_meV": [13, 3, 0, 23, 87], "charge_+1": {"change_in_formation_energy_meV": [-19, -8, 0, 23, 77], "the_same_at_the_conduction_band_meV": [-232, -104, 0, 83, 147], "mean_distance_from_Ni_to_its_6_nearest_O_Å": [1.841, 1.848, 1.859, 1.87, 1.881]}, "charge_0": {"change_in_formation_energy_meV": [null, null, 0, -57, -122], "mean_distance_from_Ni_to_its_6_nearest_O_Å": [null, null, 1.927, 1.941, 1.955]}, "charge_-1": {"change_in_formation_energy_meV": [233, 153, 0, -187, -422], "mean_distance_from_Ni_to_its_6_nearest_O_Å": [1.978, 1.989, 2.004, 2.021, 2.037]}, "(+1/0)_above_the_valence_band_eV": [null, null, 1.268, 1.188, 1.069], "(0/-1)_above_the_valence_band_eV": [null, null, 1.566, 1.436, 1.266]}, "uniaxial_stress_along_[1 0 0]_unless_another_is_named": {"strain_%": [-1.0, 0.0, 1.0], "stress_GPa": [-2.82, 0.0, 3.0], "volume_change_per_unit_strain": 0.34, "band_gap_eV": [4.99, 5.456, 5.163], "rise_of_the_valence_top_beyond_its_mean_slope_meV": [78, 0, 32], "charge_+1": {"change_in_formation_energy_meV": [72, 0, 30], "the_same_at_the_conduction_band_meV": [-394, 0, -263], "mean_distance_from_Ni_to_its_6_nearest_O_Å": [1.857, 1.859, 1.862]}, "charge_0": {"direction": ["[1 1 0]", null, "[1 0 0]"], "change_in_formation_energy_meV": [-26, 0, -34], "mean_distance_from_Ni_to_its_6_nearest_O_Å": [1.926, 1.927, 1.931]}, "charge_-1": {"change_in_formation_energy_meV": [-53, 0, -75], "mean_distance_from_Ni_to_its_6_nearest_O_Å": [2.002, 2.004, 2.009]}, "(+1/0)_above_the_valence_band_eV": [1.169, 1.268, 1.204], "(0/-1)_above_the_valence_band_eV": [1.539, 1.566, 1.525]}}, "run_times": ["HSE06 relaxation and search for lower states of the perfect supercell, in the DFT code (160 atoms): 37 s on one H200.", "HSE06 relaxation and search for lower states, in the DFT code, 4 runs (160 atoms): 34 to 43 s each on one H100.", "HSE06 relaxations and searches for lower states under strain of the perfect supercell, in the DFT code, 4 runs (160 atoms): 50 to 96 s each on one H200.", "HSE06 relaxations and searches for lower states under strain, in the DFT code, 3 runs (160 atoms): 250 to 292 s each on one H100.", "DD-r²SCAN relaxation and search for lower states of the perfect supercell, in the DFT code (160 atoms): 49 s on one H200.", "DD-r²SCAN relaxation and search for lower states, in the DFT code, 3 runs (160 atoms): 49 to 75 s each on one H100.", "r²SCAN relaxation and search for lower states of the perfect supercell, in the DFT code (160 atoms): 339 s on 8 vCPUs (AMD EPYC).", "r²SCAN relaxation and search for lower states, in the DFT code, 3 runs (160 atoms): 344 to 540 s each on 8 vCPUs (AMD EPYC 9755, Intel Xeon)."]}